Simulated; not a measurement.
{"material": "Pm-3m HoRh(110) on Ia-3d Y₃Al₅O₁₂(110)", "family": "metals on semiconductors and insulators", "design": {"substrate": "Y3Al5O12", "film": "HoRh", "fit": 1}, "method": "One abrupt interface between two stoichiometric slabs in vacuum, at 0 K, with the film strained to the substrate. Indices are on the axes of each space group's standard setting. Each crystal was relaxed beforehand in r²SCAN+rVV10 in VASP. The learned potential PET-MAD ranked its faces and endings, and with D3 chose the arrangement, and but for magnetic metals and some other magnets set the film's thinning and inner displacements and each slab's far face, which DFT holds as they are. r²SCAN+rVV10 in our DFT code (PAW, 480 eV, dipole correction) relaxed up to 6 Å on each side of the interface, and the same atoms of each slab alone, for up to three pairs of endings. The values are those of the pair with the highest work of separation less the cost of its two cuts, which is the potential's less what the bare slabs gain in DFT. That pair's bare substrate is then looked up in a table, made once beforehand, of the slabs that this library's calculations relaxed for the same cut of that face. The lowest in the same cell and on the same k-mesh is taken, unless one on another mesh, or in a smaller cell that tiles this one, is clearly lower. Any with more paired anions is passed over. The table's slab is run as it stands, in this cell and on this k-mesh, and here it's 0.26 J/m² lower than the search's own. So the work of separation, the substrate's bare levels and the dipole are that slab's. The bare film is the search's own, and may not be its lowest. The field that carries the joined cell's band edges to the interface is still fitted with the search's own slab. Band edges are those of the unstrained bulk crystals in HSE06, plus any spin–orbit shift, lined up by the atoms' potentials in each slab's middle, and followed to the interface along any field there. The spin–orbit shifts of Y₃Al₅O₁₂ are from r²SCAN in VASP.", "check_against_measurements": {"summary": "The barriers were compared with published measurements on 249 pairs, whatever face was measured and with a pair's two barriers related by its measured gap, and were 0.45 eV off for electrons and 0.53 for holes (root mean square), with the largest misses on wide gaps. Their differences between two substrates under one metal beat predicting none, though for electrons only narrowly without the gaps of over 5 eV, but those between two metals on one substrate didn't: they were 0.44 eV off against 0.38, though 70% of those measured at 0.2 eV or more had the right sign. The works were compared with those of 62 pairs, mostly from liquid drops on ceramics or glass and then raised by 28% (the median by which the solid metals' calculated surface energies exceed their liquids' measured surface tensions), and were 0.76 J/m² too high on average, most of all on nitrides, SiC and diamond, and their differences were worse than predicting none (1.04 against 0.54 J/m²). The dipole is unchecked. Where two metals' barriers were calculated to differ by 0.65 eV or more, the measured difference was typically a third of that, so a ranking of metals is the calculation's, and may not hold in real contacts. The 25 electron barriers that were calculated at 0.6 eV or less, with 1.5 eV or more for holes, were 0.5 eV too low on average. About a fifth of the library was added after this comparison: most of its magnets, ordered alloys and semimetals, every crystal of over 24 atoms, and those with Pr, Nd or a noble gas. Eleven electron barriers with those metals, seven of them Cr's, were then 0.77 eV off, or 0.43 without Cr on BN, which was 2.2 eV too low. Three more were stopped unfinished.", "properties": {"electron barrier": {"bar": "missed, with an error in a change of substrate of 0.63 eV, against a bar of 0.40 and 1.31 for predicting no change", "least_change_taken_as_resolved": "0.65 eV"}, "hole barrier": {"bar": "missed, with an error in a change of substrate of 0.80 eV, against a bar of 0.40 and 1.71 for predicting no change", "least_change_taken_as_resolved": "0.8 eV"}}, "failed": {"a barrier's change between two metals on one substrate": "an error of 0.44 eV, against a bar of 0.40 and 0.38 for predicting no change", "work of separation": "an error in a change of 1.04 J/m², against a bar of 0.45 and 0.54 for predicting no change"}}, "known_limit": "Against measurements of liquid metals on crystals with a gap, this method's works of separation did worse than predicting no change. They are those of ideal, clean faces, and can be many times the measured ones, above all on diamond, SiC and nitrides. Where our DFT code holds a lanthanide's 4f shell in the core, it uses pslibrary's PAW files with an added f projector. That projector was set by agreement with VASP, so a repeat in VASP isn't wholly independent.", "warnings": ["The 4f electrons of Ho are held in the core, as for a trivalent atom, by pslibrary's PAW files with an added f projector that was set by agreement with VASP.", "Only those faces of Y₃Al₅O₁₂ that have small cells were tried, so it may have one of lower energy.", "Nothing tests how far the two crystals would react in time, or whether this interface could be grown. Other faces, endings or oxygen contents can give very different values."], "caution": "Some of these results are doubtful; see the notes after them.", "substrate": {"formula": "Y3Al5O12", "space_group": "Ia-3d", "lattice_lengths_A": [11.98, 11.98, 11.98], "face": "(110)", "cells_in_the_ending": 1, "outer_planes_before_relaxing": "O, YAl at 0.4 Å, O₃ at 1.0 Å, Y₂Al₂O₄ at 1.6 Å (the cut goes through a plane of O₄, and leaves it partly filled, with O)", "on_the_relaxed_bare_face": "each element's outermost atom lies at a depth of 0.0 Å for O, 0.6 Å for Y and 0.7 Å for Al", "hse06_gap_eV": 6.25, "r2scan_rvv10_gap_without_spin_orbit_coupling_eV": 5.06, "spin_orbit_coupling_included": true, "bare_ionisation_energy_eV": 7.45, "bare_electron_affinity_eV": 1.2}, "film": {"formula": "HoRh", "space_group": "Pm-3m", "lattice_lengths_A": [3.374, 3.374, 3.374], "face": "(110)", "cells_in_the_ending": 1, "outer_planes_before_relaxing": "HoRh, HoRh at 2.4 Å", "on_the_relaxed_bare_face": "each element's outermost atom lies at a depth of 0.0 Å for Ho and 0.2 Å for Rh", "note": "The lattice lengths are the unstrained crystal's, and the bare levels the strained film's.", "bare_work_function_eV": 3.71}, "fit": "6 cells of HoRh(110) on 1 of Y₃Al₅O₁₂(110), with [2-2-1] along [1-1-1], in 101.5 Å² and 260 atoms; the film is strained by +2.5% and +2.5% in the plane and −2.5% along its normal", "values": {"electron_barrier_eV": 1.74, "hole_barrier_eV": 4.5, "work_of_separation_J_per_m2": 2.8, "shortest_distance_across_A": 2.17, "interface_dipole_eV": 0.76}, "standard_errors": {}, "definitions": {"electron_barrier_eV": "The substrate's conduction edge less the Fermi level.", "hole_barrier_eV": "The Fermi level less the substrate's valence edge.", "work_of_separation_J_per_m2": "The energy to part the interface into two relaxed slabs, with the film still strained.", "shortest_distance_across_A": "The shortest distance between an atom of the substrate and one of the film.", "interface_dipole_eV": "How far joining raises the film's levels against the substrate's, from where a common vacuum level puts them."}, "search": ["the learned potential PET-MAD, with D3's dispersion, relaxed 32 placings, and has a work of separation of 2.96 J/m² for this one, against its own bare slabs", "Y₃Al₅O₁₂ ends, before relaxing and in one cell of its face, in O, YAl at 0.4 Å, O₃ at 1.0 Å, Y₂Al₂O₄ at 1.6 Å (the cut goes through a plane of O₄, and leaves it partly filled, with O)", "HoRh ends, before relaxing and in one cell of its face, in HoRh, HoRh at 2.4 Å", "the potential has no spin, and was given Y in place of Ho"], "other_endings": [], "bonding": "shortest distance across 2.17 Å (Rh–O, the film's atom first); contacts within 1.17 times their covalent radii and 0.7 Å of both atoms' shortest: Rh–O 1.0 per nm² at 2.17 Å, Ho–O 8.9 per nm² at 2.17–2.41 Å, Rh–Al 3.0 per nm² at 2.38–2.51 Å, Rh–Y 2.0 per nm² at 2.63–2.82 Å, Ho–Al 1.0 per nm² at 2.93 Å", "structure": {"cell_A": [[10.375, 0.0, 0.0], [-3.458, 9.782, 0.0], [0.0, 0.0, 46.08]], "symbols": "O Y Al O O O Y Y Al Al O O O O O O O O Al Al Al Al O O O O O O O O Y Y Al Al O O O O Y Y Al Al O O O O Y Y Al Al O O O O O O O O Al Al Al Al O O O O O O O O Y Y Al Al O O O O Y Y Al Al O O O O Y Y Al Al O O O O O O O O Al Al Al Al O O O O O O O O Y Y Al Al O O O O Y Y Al Al O O O O Y Y Al Al O O O O O O O O Al Al Al Al O O O O O O O O Y Y Al Al O O O O Y Y Al Al O O O O Y Y Al Al O O O O O O O O Al Al Al Al O O O O O O O O Y Y Al Al O O O Y Al O Ho Rh Ho Rh Ho Rh Ho Rh Ho Rh Ho Rh Ho Rh Ho Rh Ho Rh Ho Rh Ho Rh Ho Rh Ho Rh Ho Rh Ho Rh Ho Rh Ho Rh Ho Rh Ho Rh Ho Rh Ho Rh Ho Rh Ho Rh Ho Rh Ho Rh Ho Rh Ho Rh Ho Rh Ho Rh Ho Rh", "substrate_atoms": 200, "positions_from_the_learned_potential_A": [[2.89, 2.3, 6.91], [6.27, 4.74, 7.26], [4.39, 2.21, 7.68], [6.03, 1.92, 7.01], [2.37, 5.06, 7.69], [-0.4, 4.88, 7.62], [1.13, 3.18, 7.78], [0.95, 6.58, 8.1], [4.17, 7.96, 8.31], [7.53, 1.71, 8.0], [9.15, 1.07, 7.9], [2.61, 8.51, 8.02], [7.46, 6.0, 8.36], [4.8, 3.78, 8.44], [4.73, 6.34, 8.25], [7.62, 3.45, 8.45], [0.26, 8.62, 8.98], [1.24, 1.22, 8.99], [10.16, 0.24, 9.2], [-1.57, 4.86, 9.04], [3.47, 4.93, 9.12], [1.76, 9.61, 9.24], [6.73, 1.01, 9.46], [5.3, 8.72, 9.37], [2.34, 3.56, 9.8], [-0.52, 6.25, 9.87], [-0.54, 3.62, 10.0], [2.37, 6.26, 9.97], [-2.57, 8.49, 10.06], [4.19, 1.4, 9.47], [6.21, 6.73, 10.1], [6.19, 3.14, 10.26], [2.49, 1.82, 10.03], [-0.86, 7.96, 10.13], [4.67, 4.9, 10.68], [7.5, 4.93, 10.7], [2.14, 9.02, 10.93], [9.82, 0.8, 10.91], [0.88, 4.87, 11.21], [7.76, 0.02, 11.35], [2.6, 7.35, 11.32], [9.49, 2.49, 11.27], [4.29, 7.56, 11.73], [7.8, 2.3, 11.74], [-0.49, 8.42, 11.84], [2.28, 1.38, 11.75], [4.28, 0.58, 12.35], [-2.61, 9.16, 12.27], [7.79, 5.51, 12.33], [4.31, 4.3, 12.29], [5.27, 2.79, 12.32], [6.8, 6.98, 12.35], [0.14, 3.12, 12.55], [1.59, 6.66, 12.55], [-0.89, 5.78, 12.69], [2.62, 4.0, 12.69], [5.65, 9.19, 13.22], [6.45, 0.59, 13.22], [6.92, 2.45, 13.38], [1.73, 2.45, 13.38], [5.19, 7.34, 13.38], [-0.0, 7.34, 13.38], [4.72, 5.48, 13.55], [7.38, 4.3, 13.55], [0.89, 8.89, 14.07], [0.84, 0.89, 14.07], [3.32, 1.77, 14.21], [-1.59, 8.01, 14.21], [8.51, 2.06, 14.38], [3.6, 7.72, 14.38], [-0.86, 4.28, 14.44], [2.59, 5.5, 14.44], [2.59, 9.17, 14.44], [9.51, 0.61, 14.44], [0.47, 6.26, 14.9], [1.26, 3.52, 14.9], [6.08, 7.16, 15.07], [6.02, 2.62, 15.07], [2.59, -0.0, 15.5], [6.05, 4.89, 15.5], [7.78, 7.34, 15.5], [4.32, 2.45, 15.5], [8.18, 5.67, 15.93], [3.92, 4.11, 15.93], [9.21, 0.08, 16.1], [2.9, 9.7, 16.1], [4.32, 7.95, 16.56], [7.78, 1.83, 16.56], [0.86, 3.06, 16.56], [0.86, 6.72, 16.56], [2.57, 6.26, 16.62], [-0.84, 3.52, 16.62], [4.02, 1.28, 16.79], [-2.29, 8.51, 16.79], [1.17, 1.36, 16.93], [0.56, 8.42, 16.93], [7.05, 3.83, 17.45], [5.05, 5.95, 17.45], [3.46, 4.89, 17.62], [5.19, -0.0, 17.62], [0.0, 0.0, 17.62], [-1.73, 4.89, 17.62], [-0.14, 5.95, 17.79], [1.87, 3.83, 17.79], [5.75, 8.42, 18.31], [6.35, 1.36, 18.31], [2.9, 8.51, 18.45], [9.21, 1.28, 18.45], [4.35, 3.52, 18.62], [7.75, 6.26, 18.62], [2.59, 1.83, 18.68], [-0.86, 7.95, 18.68], [6.05, 6.72, 18.68], [6.05, 3.06, 18.68], [-2.29, 9.7, 19.14], [4.02, 0.08, 19.14], [-1.26, 4.11, 19.31], [2.99, 5.67, 19.31], [4.32, 9.78, 19.74], [0.86, 4.89, 19.74], [-0.86, 2.45, 19.74], [2.59, 7.34, 19.74], [0.84, 2.62, 20.17], [0.89, 7.16, 20.17], [6.45, 3.52, 20.33], [5.65, 6.26, 20.33], [7.78, 5.5, 20.8], [4.32, 4.28, 20.8], [4.32, 0.61, 20.8], [-2.59, 9.17, 20.8], [-1.59, 7.72, 20.85], [3.32, 2.06, 20.85], [3.6, 8.01, 21.02], [8.51, 1.77, 21.02], [6.02, 0.89, 21.17], [6.08, 8.89, 21.17], [2.2, 4.3, 21.69], [-0.47, 5.48, 21.69], [-0.0, 7.34, 21.85], [5.19, 7.34, 21.85], [1.73, 2.45, 21.85], [6.92, 2.45, 21.85], [1.26, 0.59, 22.02], [0.47, 9.19, 22.02], [7.81, 4.0, 22.56], [4.3, 5.78, 22.56], [6.78, 6.68, 22.69], [5.32, 3.14, 22.67], [1.61, 6.97, 22.89], [0.12, 2.81, 22.87], [2.6, 9.15, 22.88], [9.51, 0.6, 22.91], [-0.85, 4.29, 22.92], [2.59, 5.5, 22.92], [7.39, 1.38, 23.37], [4.71, 8.41, 23.39], [2.59, 2.27, 23.55], [-0.89, 7.53, 23.56], [6.08, 4.9, 23.95], [-0.89, 9.78, 23.94], [4.29, 2.49, 23.92], [-2.59, 7.34, 23.98], [4.68, 0.81, 24.3], [-2.97, 9.01, 24.43], [2.3, 4.95, 24.57], [-0.53, 4.82, 24.57], [0.88, 2.99, 25.04], [0.85, 6.73, 25.07], [4.31, 7.94, 25.04], [7.8, 1.87, 25.0], [9.49, 1.35, 25.14], [2.62, 8.45, 25.18], [7.48, 6.16, 25.23], [4.66, 3.6, 25.23], [4.61, 6.25, 25.4], [7.55, 3.55, 25.41], [0.18, 8.77, 25.98], [1.65, 1.05, 26.04], [-3.37, 9.75, 26.17], [-1.65, 4.93, 26.12], [3.5, 4.88, 26.08], [5.08, 0.14, 25.91], [6.68, 1.08, 26.13], [5.35, 8.67, 26.25], [2.38, 3.49, 26.8], [-0.59, 6.32, 26.78], [-0.29, 3.74, 26.94], [2.14, 6.01, 26.94], [-2.54, 8.35, 27.19], [4.39, 1.28, 27.23], [6.12, 6.64, 27.15], [6.12, 3.18, 27.14], [2.62, 1.77, 27.4], [-0.79, 8.02, 27.34], [4.64, 4.82, 27.58], [7.57, 5.03, 27.59], [9.93, 0.67, 27.86], [7.85, 0.19, 27.84], [1.11, 4.65, 27.61], [7.72, 2.32, 28.44], [3.88, 4.12, 39.17], [2.15, 1.67, 38.93], [1.58, 3.31, 36.76], [4.46, 2.49, 36.84], [3.89, 4.12, 34.4], [2.16, 1.67, 34.4], [1.56, 3.29, 32.11], [4.42, 2.47, 32.05], [3.88, 4.2, 29.61], [2.14, 1.76, 29.87], [-0.73, 2.49, 39.17], [7.91, 0.04, 38.93], [7.34, 1.68, 36.76], [-0.15, 0.86, 36.84], [-0.73, 2.49, 34.4], [7.92, 0.04, 34.4], [7.38, 1.54, 31.97], [-0.13, 0.9, 32.02], [-0.57, 2.56, 29.06], [3.66, 8.9, 30.11], [5.04, 0.86, 39.17], [-0.16, 8.19, 38.93], [2.73, 0.05, 36.76], [2.15, 9.01, 36.84], [5.04, 0.86, 34.4], [-0.15, 8.19, 34.4], [2.66, 0.04, 32.11], [1.97, 8.97, 32.11], [4.67, 0.73, 29.51], [-0.27, 8.14, 29.81], [-3.03, 9.01, 39.17], [5.61, 6.56, 38.93], [5.04, 8.2, 36.76], [-2.46, 7.38, 36.84], [-3.03, 9.01, 34.4], [5.62, 6.56, 34.4], [5.18, 8.16, 32.15], [-2.42, 7.34, 31.98], [-2.9, 9.12, 29.4], [5.52, 6.92, 29.9], [2.73, 7.38, 39.17], [1.0, 4.93, 38.93], [0.42, 6.57, 36.76], [3.31, 5.75, 36.84], [2.73, 7.38, 34.4], [1.0, 4.93, 34.4], [0.41, 6.57, 32.1], [3.28, 5.81, 31.99], [2.17, 7.08, 28.97], [0.96, 4.85, 29.99], [-1.88, 5.75, 39.17], [6.76, 3.3, 38.93], [6.19, 4.94, 36.76], [-1.3, 4.12, 36.84], [-1.88, 5.75, 34.4], [6.77, 3.3, 34.4], [6.21, 4.9, 32.02], [-1.32, 4.1, 31.96], [-1.83, 5.72, 29.48], [6.4, 2.91, 30.01]], "relaxed_positions_A": [[2.89, 2.3, 6.91], [6.27, 4.74, 7.26], [4.39, 2.21, 7.68], [6.03, 1.92, 7.01], [2.37, 5.06, 7.69], [-0.4, 4.88, 7.62], [1.13, 3.18, 7.78], [0.95, 6.58, 8.1], [4.17, 7.96, 8.31], [7.53, 1.71, 8.0], [9.15, 1.07, 7.9], [2.61, 8.51, 8.02], [7.46, 6.0, 8.36], [4.8, 3.78, 8.44], [4.73, 6.34, 8.25], [7.62, 3.45, 8.45], [0.26, 8.62, 8.98], [1.24, 1.22, 8.99], [10.16, 0.24, 9.2], [-1.57, 4.86, 9.04], [3.47, 4.93, 9.12], [1.76, 9.61, 9.24], [6.73, 1.01, 9.46], [5.3, 8.72, 9.37], [2.34, 3.56, 9.8], [-0.52, 6.25, 9.87], [-0.54, 3.62, 10.0], [2.37, 6.26, 9.97], [-2.57, 8.49, 10.06], [4.19, 1.4, 9.47], [6.21, 6.73, 10.1], [6.19, 3.14, 10.26], [2.49, 1.82, 10.03], [-0.86, 7.96, 10.13], [4.67, 4.9, 10.68], [7.5, 4.93, 10.7], [2.14, 9.02, 10.93], [9.82, 0.8, 10.91], [0.88, 4.87, 11.21], [7.76, 0.02, 11.35], [2.6, 7.35, 11.32], [9.49, 2.49, 11.27], [4.29, 7.56, 11.73], [7.8, 2.3, 11.74], [-0.49, 8.42, 11.84], [2.28, 1.38, 11.75], [4.28, 0.58, 12.35], [-2.61, 9.16, 12.27], [7.79, 5.51, 12.33], [4.31, 4.3, 12.29], [5.27, 2.79, 12.32], [6.8, 6.98, 12.35], [0.14, 3.12, 12.55], [1.59, 6.66, 12.55], [-0.89, 5.78, 12.69], [2.62, 4.0, 12.69], [5.65, 9.19, 13.22], [6.45, 0.59, 13.22], [6.92, 2.45, 13.38], [1.73, 2.45, 13.38], [5.19, 7.34, 13.38], [0.0, 7.34, 13.38], [4.72, 5.48, 13.55], [7.38, 4.3, 13.55], [0.89, 8.89, 14.07], [0.84, 0.89, 14.07], [3.32, 1.77, 14.21], [-1.59, 8.01, 14.21], [8.51, 2.06, 14.38], [3.6, 7.72, 14.38], [-0.86, 4.28, 14.44], [2.59, 5.5, 14.44], [2.59, 9.17, 14.44], [9.51, 0.61, 14.44], [0.47, 6.26, 14.9], [1.26, 3.52, 14.9], [6.08, 7.16, 15.07], [6.02, 2.62, 15.07], [2.59, 0.0, 15.5], [6.05, 4.89, 15.5], [7.78, 7.34, 15.5], [4.32, 2.45, 15.5], [8.18, 5.67, 15.93], [3.92, 4.11, 15.93], [9.21, 0.08, 16.1], [2.9, 9.7, 16.1], [4.32, 7.95, 16.56], [7.78, 1.83, 16.56], [0.86, 3.06, 16.56], [0.86, 6.72, 16.56], [2.57, 6.26, 16.62], [-0.84, 3.52, 16.62], [4.02, 1.28, 16.79], [-2.29, 8.51, 16.79], [1.17, 1.36, 16.93], [0.56, 8.42, 16.93], [7.05, 3.83, 17.45], [5.05, 5.95, 17.45], [3.46, 4.89, 17.62], [5.19, 0.0, 17.62], [0.0, 0.0, 17.62], [-1.73, 4.89, 17.62], [-0.14, 5.95, 17.79], [1.87, 3.83, 17.79], [5.75, 8.42, 18.31], [6.35, 1.36, 18.31], [2.9, 8.51, 18.45], [9.21, 1.28, 18.45], [4.35, 3.52, 18.62], [7.75, 6.26, 18.62], [2.59, 1.83, 18.68], [-0.86, 7.95, 18.68], [6.05, 6.72, 18.68], [6.05, 3.06, 18.68], [-2.29, 9.7, 19.14], [4.02, 0.08, 19.14], [-1.26, 4.11, 19.31], [2.99, 5.67, 19.31], [4.32, 9.78, 19.74], [0.86, 4.89, 19.74], [-0.86, 2.45, 19.74], [2.59, 7.34, 19.74], [0.84, 2.62, 20.17], [0.89, 7.16, 20.17], [6.45, 3.52, 20.33], [5.65, 6.26, 20.33], [7.78, 5.5, 20.8], [4.32, 4.28, 20.8], [4.32, 0.61, 20.8], [-2.59, 9.17, 20.8], [-1.59, 7.72, 20.85], [3.32, 2.06, 20.85], [3.6, 8.01, 21.02], [8.51, 1.77, 21.02], [6.02, 0.89, 21.17], [6.08, 8.89, 21.17], [2.2, 4.3, 21.69], [-0.47, 5.48, 21.69], [0.0, 7.34, 21.85], [5.19, 7.34, 21.85], [1.73, 2.45, 21.85], [6.92, 2.45, 21.85], [1.26, 0.59, 22.02], [0.47, 9.19, 22.02], [7.81, 4.0, 22.55], [4.29, 5.79, 22.54], [6.78, 6.68, 22.68], [5.32, 3.13, 22.65], [1.6, 6.97, 22.88], [0.12, 2.81, 22.87], [2.6, 9.15, 22.9], [9.52, 0.6, 22.93], [-0.85, 4.28, 22.93], [2.59, 5.51, 22.92], [7.4, 1.38, 23.37], [4.7, 8.41, 23.39], [2.6, 2.26, 23.54], [-0.89, 7.53, 23.54], [6.08, 4.9, 23.96], [-0.89, 9.78, 23.97], [4.3, 2.49, 23.92], [-2.59, 7.34, 23.98], [4.69, 0.81, 24.3], [-2.98, 9.01, 24.43], [2.31, 4.94, 24.56], [-0.53, 4.81, 24.57], [0.88, 3.0, 25.05], [0.84, 6.71, 25.1], [4.32, 7.94, 25.05], [7.8, 1.87, 25.01], [9.49, 1.35, 25.15], [2.62, 8.45, 25.19], [7.47, 6.16, 25.23], [4.66, 3.6, 25.23], [4.61, 6.25, 25.4], [7.55, 3.55, 25.42], [0.18, 8.77, 25.97], [1.65, 1.04, 26.02], [-3.38, 9.75, 26.17], [-1.65, 4.93, 26.13], [3.51, 4.88, 26.06], [5.09, 0.13, 25.91], [6.69, 1.08, 26.14], [5.36, 8.68, 26.25], [2.41, 3.46, 26.76], [-0.64, 6.35, 26.76], [-0.27, 3.73, 26.95], [2.12, 5.97, 26.93], [-2.56, 8.38, 27.18], [4.41, 1.26, 27.23], [6.12, 6.64, 27.16], [6.12, 3.19, 27.16], [2.64, 1.75, 27.39], [-0.8, 8.03, 27.34], [4.63, 4.82, 27.59], [7.58, 5.02, 27.61], [9.93, 0.68, 27.88], [7.85, 0.21, 27.85], [1.18, 4.55, 27.65], [7.72, 2.32, 28.45], [3.91, 4.15, 39.06], [2.17, 1.7, 38.82], [1.6, 3.33, 36.65], [4.48, 2.51, 36.73], [3.91, 4.14, 34.29], [2.18, 1.7, 34.29], [1.57, 3.31, 32.06], [4.39, 2.5, 32.04], [3.9, 4.25, 29.61], [2.15, 1.79, 29.83], [-0.7, 2.52, 39.06], [7.94, 0.07, 38.82], [7.37, 1.7, 36.65], [-0.13, 0.88, 36.73], [-0.7, 2.51, 34.29], [7.95, 0.07, 34.29], [7.39, 1.54, 31.89], [-0.11, 0.94, 31.97], [-0.59, 2.58, 29.04], [3.59, 8.79, 30.05], [5.06, 0.89, 39.06], [-0.13, 8.22, 38.82], [2.76, 0.07, 36.65], [2.18, 9.03, 36.73], [5.06, 0.88, 34.29], [-0.12, 8.22, 34.29], [2.67, 0.07, 32.05], [1.94, 9.0, 32.08], [4.68, 0.75, 29.5], [-0.27, 8.17, 29.78], [-3.01, 9.04, 39.06], [5.63, 6.59, 38.82], [5.06, 8.22, 36.65], [-2.43, 7.4, 36.73], [-3.01, 9.04, 34.29], [5.64, 6.59, 34.29], [5.19, 8.21, 32.07], [-2.39, 7.37, 31.97], [-2.88, 9.14, 29.38], [5.7, 6.9, 29.94], [2.76, 7.41, 39.06], [1.02, 4.96, 38.82], [0.45, 6.59, 36.65], [3.33, 5.77, 36.73], [2.76, 7.4, 34.29], [1.03, 4.96, 34.29], [0.44, 6.61, 32.04], [3.31, 5.82, 31.98], [2.09, 7.03, 28.92], [0.95, 4.84, 29.99], [-1.85, 5.78, 39.06], [6.79, 3.33, 38.82], [6.21, 4.96, 36.65], [-1.28, 4.14, 36.73], [-1.85, 5.77, 34.29], [6.79, 3.33, 34.29], [6.25, 4.92, 31.96], [-1.3, 4.12, 31.93], [-1.81, 5.75, 29.45], [6.35, 2.92, 30.02]], "largest_force_eV_per_A": 0.071}, "notes_on_the_results": {"warnings": ["Y₃Al₅O₁₂'s bare levels, and so the dipole, are those of its partly filled plane, and may be far from a real surface's. So may the line-up, where the crystals hardly bond.", "The joined cell has rearranged, moving an atom of Al in Y₃Al₅O₁₂ by 3.0 Å and an atom of Rh in HoRh by 1.5 Å, and another search could end elsewhere.", "The crystals have begun to react or mix, and the values include that. These atoms have lost at least half of their shortest bonds to their own crystal, and are bonded to the other: 1 O of Y₃Al₅O₁₂ (from Al to Ho) and 1 O of Y₃Al₅O₁₂ (from Al to Rh).", "Alone, the slab of Y₃Al₅O₁₂ has rearranged, moving an atom of O by 2.8 Å. Its bare levels are that slab's, and the work is measured against it.", "The method joins the film to the table's slab again only where under 0.5 J/m² of work is left, so this joined cell is the search's own, and may not be the lowest. A lower one would have a higher work, and could have another line-up and dipole.", "The comparison with measurements had each search's own bare slabs and joined cell, so it doesn't test a work that is found this way."]}, "run_times": ["structure search with the learned potential PET-MAD and D3 (260 atoms): 925 s on 16 vCPUs (AMD EPYC).", "r²SCAN+rVV10 potentials and edges of a bulk crystal in our DFT code (80 atoms): 13 s on 16 vCPUs (AMD EPYC).", "HSE06 band edges of a bulk crystal in our DFT code (80 atoms): 28 s on 60 vCPUs (AMD EPYC).", "r²SCAN+rVV10 relaxation of a slab in our DFT code, 3 runs (60 to 260 atoms): 83 to 1,160 s each on 16 vCPUs (AMD EPYC, Intel Xeon).", "r²SCAN+rVV10 single point of a slab in our DFT code (260 atoms): 738 s on 60 vCPUs (AMD EPYC).", "r²SCAN+rVV10 single point of a slab in our DFT code, 2 runs (60 to 200 atoms): 43 to 214 s each on 16 vCPUs (AMD EPYC, Intel Xeon).", "r²SCAN+rVV10 single point of the table's slab in our DFT code (200 atoms): 424 s on 16 vCPUs (Intel Xeon).", "HSE06 band edges of Y₃Al₅O₁₂, at listed points and over the zone, in our DFT code (80 atoms): 61 s on 16 vCPUs (AMD EPYC)."]}